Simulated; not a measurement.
{"series": "Adsorption of MoO2Cl2 on the Cl-ended (100) faces of Si and Ge", "what_changes": "the share of Ge", "about": "These values are gathered from the members' own records, and the series may have further members that aren't given here. A pair of members is compared in the methods that have both. The methods disagree on it if two put it in opposite orders, each by more than any stated margin, and it's otherwise too close to tell if one is within that margin. Signs are counted likewise. A percentage is null where the mean size is within the margin. Agreement between methods doesn't show that they're right.", "quantities": [{"quantity": "adsorption energy, in eV", "methods_and_checks": ["Plane-wave PAW DFT, with one adsorbate in a periodic slab's cell. A learned potential proposed the poses, r²SCAN+rVV10 relaxed the best, and the other functionals took its lowest structure, which they relaxed again on metals and left as it was elsewhere, so another form may be lower in them. Each value is for the lowest structure found in which the adsorbate stays whole, counted from the clean slab and the free adsorbate, and is negative for binding. A member that reacted in every start, or in effect in its lowest structure, is missing. Reactions weren't searched for and no barrier was calculated, so a member with no remark on a lower product may be only metastable too. Members can also differ in their cell, as each one's coverage shows, and unlike surfaces in their slab's thickness and in how fully they're ended."], "members": [{"member": "Si(100)-(2×1), with one Cl on each dimer atom", "note": "0.8 per nm²; no bond to the surface; the search also met a lower product of a reaction, at -0.51 eV in r²SCAN+rVV10; its class is unchecked against measurements", "r²SCAN+rVV10": -0.31, "rev-vdW-DF2": -0.26, "RPBE-D3": -0.3, "HSE06-D3": -0.41, "ωB97M-V": -0.34}, {"member": "Si₀.₅Ge₀.₅(100)-(2×1), with one Cl on each dimer atom", "note": "0.8 per nm²; no bond to the surface; the search also met a lower product of a reaction, at -0.65 eV in r²SCAN+rVV10; its class is unchecked against measurements", "r²SCAN+rVV10": -0.39, "rev-vdW-DF2": -0.29, "RPBE-D3": -0.31, "HSE06-D3": -0.48, "ωB97M-V": -0.45}, {"member": "Ge(100)-(2×1), with one Cl on each dimer atom", "note": "0.8 per nm²; no bond to the surface; its class is unchecked against measurements", "r²SCAN+rVV10": -0.42, "rev-vdW-DF2": -0.31, "RPBE-D3": -0.36, "HSE06-D3": -0.5, "ωB97M-V": -0.47}], "agreement": {"margin": 0.05, "all methods": {"on_each_member's_sign": {"agree": 3, "disagree": 0}, "on_each_pair's_order": {"agree": 0, "disagree": 0, "too_close_to_tell": 3}}, "rev-vdW-DF2 against r²SCAN+rVV10": {"on_each_member's_sign": {"agree": 3, "disagree": 0}, "on_each_pair's_order": {"agree": 0, "disagree": 0, "too_close_to_tell": 3}, "mean_difference": 0.0867, "mean_absolute_difference_as_percent_of_the_mean_size": 23.2, "mean_absolute_difference_in_changes_between_members_as_percent_of_their_mean_size": 54.5}, "RPBE-D3 against r²SCAN+rVV10": {"on_each_member's_sign": {"agree": 3, "disagree": 0}, "on_each_pair's_order": {"agree": 1, "disagree": 0, "too_close_to_tell": 2}, "mean_difference": 0.05, "mean_absolute_difference_as_percent_of_the_mean_size": 13.4, "mean_absolute_difference_in_changes_between_members_as_percent_of_their_mean_size": 63.6}, "HSE06-D3 against r²SCAN+rVV10": {"on_each_member's_sign": {"agree": 3, "disagree": 0}, "on_each_pair's_order": {"agree": 2, "disagree": 0, "too_close_to_tell": 1}, "mean_difference": -0.09, "mean_absolute_difference_as_percent_of_the_mean_size": 24.1, "mean_absolute_difference_in_changes_between_members_as_percent_of_their_mean_size": 18.2}, "ωB97M-V against r²SCAN+rVV10": {"on_each_member's_sign": {"agree": 3, "disagree": 0}, "on_each_pair's_order": {"agree": 2, "disagree": 0, "too_close_to_tell": 1}, "mean_difference": -0.0467, "mean_absolute_difference_as_percent_of_the_mean_size": 12.5, "mean_absolute_difference_in_changes_between_members_as_percent_of_their_mean_size": 27.3}}}]}